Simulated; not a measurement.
{"property": "segregation of a dopant, solute or vacancy to a planar fault", "host": "Nb", "host_structure": "bcc", "fault": "coherent twin boundary on (1 1 2)", "guest": "Mo on a site of Nb", "series": ["Guests on sites of Nb at the coherent twin boundary on (1 1 2) in bcc Nb"], "definition": "A segregation energy is that of the cell with the guest at a site, less that with it at the reference, 8.8 Å from the fault's middle. A negative one means that the fault binds the guest. The crystal is mirrored across the boundary. As the clean fault relaxed, its two sides moved 0.5 Å sideways from the ideal structure's.", "method": "r²SCAN, with plane waves and PAW, in a fixed periodic cell of 156 sites, in which the faults lie 18 Å apart and the guest 9.3 Å from its images. The learned potential PET-MAD, which knows no charge, relaxed 15 starts, with the guest or its neighbours pushed off each site. r²SCAN relaxed every atom, from each ideal site, keeping each start's symmetry, with each grain's centre held sideways. The plane waves faded out smoothly about a cutoff of 450 eV, with Gaussian smearing of 0.2 eV, and energies are taken to zero width. It was relaxed on 4×4×1 k-points, and its energy is on 7×6×2 (generalised). The DFT code's search for lower electronic states ran on each final structure, on the coarser mesh, and included magnetic ones. PBEsol and RPBE repeated the main sites as single points on r²SCAN's structures, at 300 and 300 eV. The structures were scaled by 0.991 for PBEsol and 1.008 for RPBE, which brings the pure host to that functional's own volume. There is no spin–orbit coupling, and no vibration or temperature. Neighbours are listed out to 3.49 Å, or to 1.22 times the nearest one's distance if that is more.", "known_errors": "These segregation energies haven't been checked against measurements. Wider or longer cells, or denser k-meshes, moved the energies of ten substitutional solutes in nonmagnetic elemental metals by 0.005 eV (5%) on average, and at most by 0.02. Larger cells weren't tried in compounds. A search with three times the starts and no symmetry changed one of 13 cases drawn at random, none of them an interstitial, by over 0.01 eV. That was Ni in TiN, by 0.06, which can leave its site in several directions. A metal's expansion is an estimate, corrected by the finer mesh's stress and a guessed stiffness, and can differ by 0.05 Å from its relaxed structure's.", "segregation_energy_on_the_site_nearest_the_fault's_middle_eV": {"r2SCAN": 0.168, "PBEsol": 0.151, "RPBE": 0.15}, "agreement": "The methods agree on the sign. They span 0.018, or 12% of their mean size.", "lowest_site_near_the_fault": {"height_ang": -3.38, "segregation_energy_eV": {"r2SCAN": 0.032, "PBEsol": 0.031, "RPBE": 0.029}}, "sites": [{"height_ang": -0.68, "segregation_energy_eV": {"r2SCAN": 0.168, "PBEsol": 0.151, "RPBE": 0.15}, "r2SCAN": {"without_the_guest": {"neighbours_ang": "1 Nb at 2.805, 2 Nb at 2.842, 2 Nb at 2.861, 1 Nb at 2.908, 4 Nb at 3.060, 1 Nb at 3.242, 2 Nb at 3.380", "bader_charge_e": 0.01}, "neighbours_ang": "1 Nb at 2.771, 2 Nb at 2.792, 2 Nb at 2.802, 1 Nb at 2.846, 2 Nb at 3.042, 2 Nb at 3.074, 1 Nb at 3.231, 2 Nb at 3.377", "move_off_the_site_ang": 0.03, "bader_charge_e": -0.72, "segregation_on_the_coarser_mesh_eV": 0.166}}, {"height_ang": -2.06, "segregation_energy_eV": {"r2SCAN": 0.038, "PBEsol": 0.046, "RPBE": 0.033}, "r2SCAN": {"without_the_guest": {"neighbours_ang": "1 Nb at 2.805, 1 Nb at 2.829, 4 Nb at 2.844, 2 Nb at 2.861, 1 Nb at 3.287, 2 Nb at 3.299, 2 Nb at 3.380", "bader_charge_e": -0.03}, "neighbours_ang": "2 Nb at 2.769, 2 Nb at 2.800, 3 Nb at 2.810, 1 Nb at 2.822, 1 Nb at 3.295, 2 Nb at 3.305, 2 Nb at 3.391", "move_off_the_site_ang": 0.0, "bader_charge_e": -0.76, "segregation_on_the_coarser_mesh_eV": 0.036}}, {"height_ang": -3.38, "segregation_energy_eV": {"r2SCAN": 0.032, "PBEsol": 0.031, "RPBE": 0.029}, "r2SCAN": {"without_the_guest": {"neighbours_ang": "2 Nb at 2.846, 1 Nb at 2.851, 2 Nb at 2.861, 2 Nb at 2.866, 1 Nb at 2.908, 1 Nb at 3.242, 2 Nb at 3.289, 2 Nb at 3.299, 1 Nb at 3.320", "bader_charge_e": 0.02}, "neighbours_ang": "1 Nb at 2.790, 2 Nb at 2.812, 2 Nb at 2.819, 2 Nb at 2.823, 1 Nb at 2.849, 1 Nb at 3.255, 2 Nb at 3.300, 2 Nb at 3.307, 1 Nb at 3.320", "move_off_the_site_ang": 0.01, "bader_charge_e": -0.73, "segregation_on_the_coarser_mesh_eV": 0.03}}, {"height_ang": -7.44, "segregation_energy_eV": {"r2SCAN": 0.001}, "r2SCAN": {"without_the_guest": {"neighbours_ang": "5 Nb at 2.859, 3 Nb at 2.866, 1 Nb at 3.295, 4 Nb at 3.304, 1 Nb at 3.319", "bader_charge_e": 0.0}, "neighbours_ang": "1 Nb at 2.797, 4 Nb at 2.813, 3 Nb at 2.818, 1 Nb at 3.300, 5 Nb at 3.319", "move_off_the_site_ang": 0.0, "bader_charge_e": -0.75, "segregation_on_the_coarser_mesh_eV": 0.004}}, {"height_ang": -8.78, "role": "the reference", "stands_at_eV": 0.0, "r2SCAN": {"without_the_guest": {"neighbours_ang": "8 Nb at 2.861, 6 Nb at 3.305", "bader_charge_e": 0.0}, "neighbours_ang": "6 Nb at 2.810, 2 Nb at 2.817, 2 Nb at 3.312, 4 Nb at 3.319", "move_off_the_site_ang": 0.0, "bader_charge_e": -0.75}}], "relaxation_volume_at_the_reference_from_the_cell's_pressure_r2SCAN_ang3": -2.8, "clean_fault_r2SCAN": {"energy_mJ_per_m2": 239, "expansion_along_the_normal_ang": 0.03, "volume_for_each_site_ang3": 18.06}, "perfect_crystal_r2SCAN": {"space_group": "Im-3m (229)", "unstrained_cell_to_which_the_indices_refer": {"a_ang": 3.304, "b_ang": 3.304, "c_ang": 3.304, "alpha": 90.0, "beta": 90.0, "gamma": 90.0}, "bulk_modulus_at_fixed_shape_and_sites_GPa": 174}, "structures_r2SCAN": {"about": "The atoms are those nearest the guest, in Å from it, with z along the fault's normal.", "cell_ang": [[0.0, -9.344, 0.0], [8.583, 4.672, 0.0], [0.0, 0.0, 35.13]], "at_a_height_of_-0.68_ang": ["Mo 0.000 0.000 0.000", "Nb -2.771 0.000 0.027", "Nb -0.562 0.000 2.733", "Nb 2.792 0.000 0.015", "Nb 0.845 -2.316 -1.333", "Nb 0.845 2.316 -1.333", "Nb -1.043 0.000 -2.648", "Nb -1.400 2.327 1.371", "Nb -1.400 -2.327 1.371", "Nb 1.442 -2.332 1.390", "Nb 1.442 2.332 1.390", "Nb 1.808 0.000 -2.679", "Nb -2.004 2.355 -1.357", "Nb -2.004 -2.355 -1.357", "Nb 2.289 0.000 2.774", "Nb -3.420 0.000 2.759", "Nb 3.717 -2.333 -1.342", "Nb 3.717 2.333 -1.342", "Nb -0.077 -2.339 -4.009", "Nb -0.077 2.339 -4.009", "Nb 0.015 4.672 0.040", "Nb 0.375 -2.334 4.084", "Nb 0.375 2.334 4.084", "Nb -3.911 0.000 -2.670", "Nb -4.273 2.339 1.381", "Nb -4.273 -2.339 1.381"], "at_the_reference": ["Mo 0.000 0.000 0.000", "Nb 0.938 0.000 2.646", "Nb -0.938 0.000 -2.646", "Nb 0.935 -2.298 -1.322", "Nb -0.935 2.298 1.322", "Nb 0.935 2.298 -1.322", "Nb -0.935 -2.298 1.322", "Nb 2.816 0.000 -0.003", "Nb -2.816 0.000 0.003", "Nb 1.910 0.000 -2.706", "Nb -1.910 0.000 2.706", "Nb 1.920 -2.349 1.345", "Nb -1.920 2.349 -1.345", "Nb 1.920 2.349 1.345", "Nb -1.920 -2.349 -1.345", "Nb -3.806 2.342 1.339", "Nb 3.806 -2.342 -1.339", "Nb -3.806 -2.342 1.339", "Nb 3.806 2.342 -1.339", "Nb -0.002 -2.337 4.039", "Nb 0.002 -2.337 -4.039", "Nb -0.002 2.337 4.039", "Nb 0.002 2.337 -4.039", "Nb 3.815 0.000 2.691", "Nb -3.815 0.000 -2.691", "Nb 0.000 4.672 0.000"]}, "run_times": ["r²SCAN relaxation of the perfect crystal, in the DFT code (1 atoms): 10 s on 8 vCPUs (AMD EPYC).", "a search of a boundary's structures on the learned potential PET-MAD (26 atoms): 52 s on 16 vCPUs (AMD EPYC).", "r²SCAN relaxation of a fault, with single points of it and of the perfect crystal, in the DFT code (26 atoms): 2,596 s on 16 vCPUs (Intel Xeon).", "a search of a guest's sites and forms on the learned potential PET-MAD (156 atoms): 33 s on 16 vCPUs (Intel Xeon).", "r²SCAN runs of the wide cell without a guest, in the DFT code, 2 runs (156 atoms): 372 to 1,792 s each on 16 vCPUs (AMD EPYC 9755).", "r²SCAN relaxation and single point of a guest at one site, in the DFT code, 5 runs (156 atoms): 1,392 to 2,706 s each on 32 vCPUs (AMD EPYC, AMD EPYC 9755).", "PBEsol search for the perfect crystal's volume, in the DFT code (1 atoms): 4 s on 8 vCPUs (AMD EPYC).", "PBEsol single points on r²SCAN's structures, in the DFT code, 4 runs (156 atoms): 815 to 1,110 s each on 16 vCPUs (AMD EPYC 9755, Intel Xeon 6975P-C).", "RPBE search for the perfect crystal's volume, in the DFT code (1 atoms): 4 s on 8 vCPUs (AMD EPYC).", "RPBE single points on r²SCAN's structures, in the DFT code, 4 runs (156 atoms): 894 to 2,563 s each on 16 vCPUs (AMD EPYC 9755, Intel Xeon, Intel Xeon 6975P-C)."]}